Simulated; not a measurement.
{"formula": "AgBOF2", "space_group": "P2_1/c", "property": "effective masses", "method": {"name": "r²SCAN without spin–orbit coupling or phonons, as the bare bands' conductivity masses, averaged over each edge's carriers at 300 K", "program": "The DFT code and BoltzTraP2 26.3.1", "known_error": "We have no test on bands as narrow as its holes', whose masses depend strongly on the functional, and whose real carriers often hop as small polarons, while in our tests the electrons' masses of 12 semiconductors were 8% off HSE06's."}, "notes": ["A carrier's mass is the harmonic mean over directions.", "The distance to the next band is the least at one k-point, among the states within 0.1 eV of the edge.", "A density-of-states mass gives the effective density of states at 300 K, and can lie under the conductivity mass where a band isn't parabolic.", "Values are capped at 50 mₑ. A heavier mass is only rough, and the interpolation's noise can make it far too light.", "Coordinates of k are in the reciprocal axes of the conventional cell.", "The remaining notes are on the crystal's structure and ground state.", "r²SCAN puts Cu's and Ag's filled d levels too high, so such a compound's gap is typically 1 to 2 eV too narrow, and can close."], "caution": "Some of these results are doubtful; see the notes after them.", "values": {"electron_mass_mₑ": 0.59, "electron_masses_by_direction_mₑ": {"along b": 0.56, "at 10° from [10−1]": 0.59, "at 20° from [101]": 0.63}, "electron_density_of_states_mass_mₑ": 0.58, "effective_density_of_conduction_states_at_300_K_per_cm3": 1.1e+19, "conduction_bottom_at": "Γ", "distance_to_the_next_conduction_band_eV": 0.88, "hole_mass_mₑ": 25, "hole_masses_by_direction_mₑ": {"along b": 16, "at 2° from a": 19, "at 2° from the normal to the ab plane": "over 50"}, "hole_density_of_states_mass_mₑ": 16, "effective_density_of_valence_states_at_300_K_per_cm3": 1.7e+21, "valence_top_at": "near k = (0.5, 0.42, 0)", "distance_to_the_next_valence_band_eV": 0.0}, "structure": {"cell": {"a": 9.39, "b": 6.569, "c": 14.519, "beta": 128.65}, "sites": [["Ag", "4e", 0.1029, 0.0763, 0.4159], ["Ag", "4e", 0.2883, 0.5699, 0.581], ["Ag", "4e", 0.3224, 0.7527, 0.843], ["B", "4e", 0.1052, 0.1066, 0.1805], ["B", "4e", 0.2976, 0.1266, 0.6881], ["B", "4e", 0.3593, 0.2437, 0.8736], ["O", "4e", 0.1873, 0.1949, 0.134], ["O", "4e", 0.2239, 0.0976, 0.3079], ["O", "4e", 0.3455, 0.0821, 0.8016], ["F", "4e", 0.0472, 0.5941, 0.6341], ["F", "4e", 0.0618, 0.7144, 0.3635], ["F", "4e", 0.1994, 0.5477, 0.1113], ["F", "4e", 0.3431, 0.1593, 0.9578], ["F", "4e", 0.4569, 0.146, 0.6972], ["F", "4e", 0.4602, 0.669, 0.0565]], "relaxed_in": "r²SCAN", "starting_structure": "a guess, made by putting other elements into another crystal's structure, and relaxing or resizing it with learned potentials"}, "ground_state": {"method": "r²SCAN", "program": "dft", "energy_above_hull_meV_per_atom": 0, "magnetic_order": "none"}, "notes_on_the_results": {"notes": ["Holes, whose edge lies at a point near k = (0.5, 0.42, 0): 15.9 mₑ along b, 19.0 at 2° from a and 150 at 2° from the normal to the ab plane, with a harmonic mean of 24.6. Their density-of-states mass, with all bands and valleys, is 16.4 mₑ. At the edge's own wavevector, the next band lies 0.02 eV lower. Among the states within 0.1 eV of the edge, that vertical distance falls to zero.", "A check of the slopes at some points suggests that the interpolation makes the holes about 8% too heavy."]}, "run_times": {"this_property": ["r²SCAN single point with band energies, 7 runs (60 atoms, 18 k-points): from 9 s (bands at 1 k-point) to 4.7 min (bands at 320 k-points) on 16 vCPUs (Intel Xeon), summing to 15 min.", "BoltzTraP2, band interpolation and Boltzmann transport (60 atoms, 14 bands, 407 irreducible k-points): 10 s on 4 vCPUs (AMD EPYC).", "Together these used 4.0 vCPU-hours."]}}